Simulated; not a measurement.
{"reaction": "SnH2Cl2 + AlH3 → SnH3Cl + AlH2Cl", "what": "Exchange of ligands in the gas: Cl on Sn changes places with H on the Al of AlH3.", "about": "One reaction of two uncharged molecules in the gas. The first is a precursor for atomic layer or chemical vapour deposition, a fragment of one or the product of its earlier exchanges, and the other a co-reactant, etchant, by-product or radical that it may meet. Such reactions run where doses overlap, and are only analogues of those on a surface. The reaction was listed by rule, so the same pair may react faster in another way, and its molecules may never have been made. Each is taken as a monomer, though some, such as BH3 and many of Al's, dimerise. Formulas show which atoms are joined, and no multiple bonds.", "method": {"program": "PySCF 2.15.1, in Gaussian basis sets with density fitting. Elements beyond Kr have scalar-relativistic core potentials, and lighter ones no relativity.", "search": "The learned potential OrbMol-v2 searched each molecule's shapes, conformers and spins. It sought the path from random guesses with the bonds half made, and by drawing the free molecules together, and followed each saddle down on both sides. Isomers of one complex are taken to interconvert freely.", "structures": "The lowest few forms of each molecule and the lowest path's saddles were relaxed in ωB97X-D3(BJ), in def2-TZVP with def2-SVP on C and H. So were that path's intermediates, and the reactants' complex and the deepest one where the potential binds them by over 34 kJ/mol, in one whole spin. That functional also gave the harmonic vibrations (by finite differences), the dipoles, the Mayer bond orders and the Hirshfeld charges, whose free atoms are spherical, spin-restricted Hartree–Fock ones.", "energies": "Single points on those structures in def2-TZVPD, with no counterpoise correction. ωB97M-V is the main method, and each molecule has the spin that is lowest in it. Open shells are unrestricted, and so is a singlet saddle, pair's complex or molecule with a partly filled d shell, where ωB97X-D3(BJ) finds that lower. Those states were tested for stability only in that functional, from which the others start. The d⁰ molecules of Cr, Ru and Os were tested too, unless a doubt says otherwise, but are taken as open shells only where all four functionals prefer that by 8 kJ/mol or more, since exact exchange favours it. Other singlet molecules are restricted and untested. r²SCAN has no exact exchange, and usually puts barriers too low. Spin–orbit coupling is left out, but for the levels of free O, OH and halogen atoms, which are from separate first-order PBE0 runs in our DFT code.", "CCSD(T)": "On restricted Hartree–Fock orbitals with a frozen core, in def2-TZVPP, plus MP2's change on going to def2-QZVPP. It isn't extrapolated to a complete basis. Transition metals' outer s and p shells, and the d shells of Ga to Br and In to I, are correlated in these valence bases with no counterpoise correction, which overbinds their saddles and complexes (by up to 26 kJ/mol, or 39%, in a few tests in MP2).", "thermal_terms": "Ideal gases at 1 bar, of rigid rotors with unscaled harmonic vibrations, each in one conformer. The entropy of modes under about 100 cm⁻¹ is damped by Grimme's formula. All the methods share these terms.", "rates": "Transition-state theory from the free reactants over each saddle, with Eckart's tunnelling. That is in series with their meeting, as hard spheres 5 Å across, and with the products' parting, by detailed balance with such a meeting (or for a single product, with its falling apart at kT/h). They're forward rates, in the limit of high pressure, with any complex in a steady state. An error of 10 kJ/mol changes one eightfold at 300 °C. The shared entropies' error can be tenfold too, and isn't in the spread."}, "known_errors": ["Against measurements on small molecules, ωB97M-V missed three of our five marks. Its reaction enthalpies are off by 7 kJ/mol on average (8%) in 27 cases with no transition metal, which passed, and by 20 (24%) in 14 with one, which missed. Its 16 rates of abstraction are off threefold on average, which passed. Its 12 other rates are off twentyfold, and their changes between like cases by 106%, which missed. The worst are its only two of transition metals: Ti(NMe2)4 with NH3 is ten million times too slow, for no known reason, and Fe(CO)4 with H2, which changes spin, 20,000 times too fast. Its 20 activation energies are off by 7 kJ/mol (42%), which missed. In that order CCSD(T), which lacks that Ti case, is off by 6%, 16%, elevenfold, eightfold and 21%. Four more cases have no calculated rate. Nearly all the rates are of silanes and germanes, and none is of Mo, W, Ru, Rh or Ir, nor of an exchange between centres, a silylation, an addition to an oxo or a transfer of O.", "In 47 random cases with a rate, most of them small, a separate search from other random starts gave one over ten times higher in 1 (2%), by 300,000 times, and over ten times lower in 2.", "DFT refines only the potential's lowest saddle for a stage, unless that fails. "], "molecules": {"SnH2Cl2": {"spin": "singlet", "reacting_bonds": ["Sn–Cl 2.31 Å, order 0.98"], "charges_e": ["Sn +0.52"], "dipole_D": 2.67, "symmetry_number": 2}, "AlH3": {"spin": "singlet", "reacting_bonds": ["Al–H 1.59 Å, order 0.95"], "charges_e": ["Al +0.49"], "dipole_D": 0.0, "symmetry_number": 6}, "SnH3Cl": {"spin": "singlet", "reacting_bonds": ["Sn–H 1.70 Å, order 0.94"], "charges_e": ["Sn +0.45"], "dipole_D": 2.55, "symmetry_number": 3}, "AlH2Cl": {"spin": "singlet", "reacting_bonds": ["Al–Cl 2.10 Å, order 1.18"], "charges_e": ["Al +0.52"], "dipole_D": 1.3, "symmetry_number": 2}}, "reaction_enthalpy_at_298_K_kJ_mol": {"ωB97M-V": -80.6, "PW6B95-D3(BJ)": -78.5, "PBE0-D3(BJ)": -79.2, "r²SCAN-D4": -81.4, "CCSD(T)": -79.3, "range": "2.9 kJ/mol, 4% of their mean size", "signs": "agree"}, "of_which_zero_point_kJ_mol": 3.4, "reaction_entropy_at_298_K_J_mol_K": 8.2, "ωB97M-V_reaction_free_energy_at_1_bar_kJ_mol": {"100 °C": -83.7, "200 °C": -84.6, "300 °C": -85.5, "400 °C": -86.4}, "paths": [{"whole_spin": "singlet", "tries": 192, "path": "The lowest found. A lower one may exist.", "stages": [{"saddle_between": "an intermediate with both the old and the new bonds and the products' complex, by descents in DFT", "imaginary_mode_cm-1": "163i", "enthalpy_over_the_free_reactants_at_298_K_kJ_mol": {"ωB97M-V": -48.6, "PW6B95-D3(BJ)": -57.5, "PBE0-D3(BJ)": -59.5, "r²SCAN-D4": -63.0, "CCSD(T)": -50.6, "range": "14.4 kJ/mol, 26% of their mean size", "signs": "agree"}, "of_which_zero_point_kJ_mol": 10.2, "entropy_at_298_K_J_mol_K": -145.9, "parting": ["Sn–Cl 2.65 Å, order 0.44", "Al–H 1.72 Å, order 0.44"], "forming": ["Sn–H 1.90 Å, order 0.47", "Al–Cl 2.23 Å, order 0.75"], "other_bonds_between_the_two": ["Sn–Al 3.10 Å, order 0.18"], "charge_on_the_first_reactants_atoms_e": 0.06, "structure_Å": "Sn 0.00 0.00 0.00; Cl 0.67 1.75 1.40; Cl -0.19 1.96 -1.78; H -1.01 -0.80 1.11; H 1.39 -0.73 -0.62; Al -1.38 0.35 -2.76; H -2.91 0.73 -2.85; H -1.22 -0.59 -1.33; H -0.53 -0.40 -3.86"}], "lowest_complexes_found": [{"what": "the products' complex", "enthalpy_over_the_free_reactants_at_298_K_kJ_mol": {"ωB97M-V": -138.2, "PW6B95-D3(BJ)": -138.5, "PBE0-D3(BJ)": -138.4, "r²SCAN-D4": -139.9, "range": "1.7 kJ/mol, 1% of their mean size", "signs": "agree"}, "entropy_at_298_K_J_mol_K": -133.3, "parting": ["Sn–Cl 3.30 Å, order 0.11", "Al–H 3.45 Å, order 0.00"], "forming": ["Sn–H 1.68 Å, order 0.95", "Al–Cl 2.16 Å, order 0.96"], "other_bonds_between_the_two": ["Cl–Al 2.40 Å, order 0.47"], "charge_on_the_first_reactants_atoms_e": 0.06}, {"what": "an intermediate with both the old and the new bonds", "enthalpy_over_the_free_reactants_at_298_K_kJ_mol": {"ωB97M-V": -57.0, "PW6B95-D3(BJ)": -63.8, "PBE0-D3(BJ)": -66.2, "r²SCAN-D4": -68.4, "range": "11.4 kJ/mol, 18% of their mean size", "signs": "agree"}, "entropy_at_298_K_J_mol_K": -139.5, "parting": ["Sn–Cl 2.43 Å, order 0.66", "Al–H 1.65 Å, order 0.64"], "forming": ["Sn–H 2.18 Å, order 0.28", "Al–Cl 2.35 Å, order 0.55"], "other_bonds_between_the_two": ["Sn–Al 3.18 Å, order 0.15"], "charge_on_the_first_reactants_atoms_e": 0.13}]}], "rates": {"°C": [100, 200, 300, 400], "log10_rate_constant_cm3_per_molecule_and_s": {"ωB97M-V": [-9.4, -9.4, -9.6, -10.0], "PW6B95-D3(BJ)": [-9.4, -9.3, -9.3, -9.5], "PBE0-D3(BJ)": [-9.4, -9.3, -9.3, -9.5], "r²SCAN-D4": [-9.4, -9.3, -9.3, -9.4], "CCSD(T)": [-9.4, -9.4, -9.5, -9.9], "range": [0.0, 0.1, 0.3, 0.6]}, "ωB97M-V_log10_chance_per_collision": [0.0, -0.1, -0.3, -0.8], "ωB97M-V_limited_at_300_°C_by": "a saddle", "ωB97M-V_tunnelling_factor_at_the_highest_saddle": [1.0, 1.0, 1.0, 1.0]}, "doubts": ["Some of these results are doubtful; see the notes after them."], "notes_on_the_results": {"doubts": ["In DFT the singlet path stops at an intermediate, and the rest of the way wasn't followed, so a higher saddle may have been missed.", "Its highest saddle lies below the free reactants in electronic energy, where transition-state theory overstates the rate. No barrier was sought on the way into the complex before it."]}, "run_times": ["search over shapes, conformers and spins, with the learned potential OrbMol-v2, 4 runs (4 to 5 atoms): 13 to 18 s each on 4 vCPUs (AMD EPYC, Intel Xeon).", "ωB97X-D3(BJ) relaxations and vibrations, and single points in four functionals, in PySCF, 4 runs (4 to 5 atoms): 15 to 122 s each on 4 vCPUs (AMD EPYC).", "search for a reaction's path, with the learned potential OrbMol-v2, 2 runs (9 atoms): 230 to 407 s each on 16 vCPUs (AMD EPYC).", "ωB97X-D3(BJ) saddle search and vibrations, and single points in four functionals, in PySCF (9 atoms): 1,129 s on 8 vCPUs (AMD EPYC).", "ωB97X-D3(BJ) relaxation of a complex, its vibrations, and single points in four functionals, in PySCF, 2 runs (9 atoms): 369 to 493 s each on 8 vCPUs (AMD EPYC).", "CCSD(T) in a triple-zeta basis, and MP2 in that and a quadruple-zeta one, in PySCF (9 atoms): 540 s on 8 vCPUs (AMD EPYC).", "CCSD(T) in a triple-zeta basis, and MP2 in that and a quadruple-zeta one, in PySCF, 4 runs (4 to 5 atoms): 7 to 123 s each on 4 vCPUs (AMD EPYC)."]}